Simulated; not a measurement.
{"film": "amorphous In–Ga–Mg oxide (In:Ga:Mg = 1:1:1)", "defect": "an oxygen vacancy", "series": "Oxygen vacancies in amorphous In–Ga–Mg oxide (In:Ga:Mg = 1:1:1), from site to site", "method": "Plane-wave PAW DFT in our DFT code, at the one k-point (¼, ¼, ¼) and at the film's own fixed lattice. r²SCAN found the structures, with the middle of a smooth cutoff at 330 eV in the searches and then at 540 eV. HSE06, DD-PBE0 and HISS are single points at those structures, at 510 eV. DD-PBE0 has 1/ε∞ = 0.3 of exact exchange, by the film's calculated ε∞, and HISS is a double range-separated hybrid. An even number of electrons was relaxed without spin, and then tested for a lower magnetic state in r²SCAN, but in the hybrids only at saddles with a narrow gap. \"HSE06, relaxed\" is no single point, but has each structure converged again in HSE06. At each charge DFT relaxed starting structures about the site, and for a full shell that stayed there a learned potential proposed more. The lowest form at the site was taken, which needn't be the lowest in the cell. Where hops were searched, it then settled, step by step, into any lower minimum that it reaches with its electrons kept, either over less than 0.2 eV or, if that minimum is no hop away, by a way no higher than its lowest hop. Values are for the settled form unless they say otherwise. A vacancy lies at that O site of the perfect film which is left over when all O are matched to those by the least movement, so it can move while trapped electrons stay on some of the same metals. An ionised one often settles at another site, and its main level then includes that move. Annealing, which wasn't done, would let an ionised one find lower sites and the glass close up further about it, and so raise its levels. Where no other start held two electrons, some moved metals or an O by 1 to 3 Å to make room for them, and how fast such a form arises is unknown. A hop moves an O or H by over 1.5 Å to another site, or changes what an H is bonded to. It keeps any trapped electrons at every minimum and saddle on its way, and in r²SCAN has a barrier back of at least 0.15 eV. Its barrier is r²SCAN's highest saddle over the start, with no zero-point energy or correction for images. Where it has several, those within 0.1 eV of that one were tested too, and some lower ones, as where its prefactor is large. Its rate adds the waiting time over any of them that lengthens the wait by a quarter or more in some method. An untested one may still be the slowest. A rate is along that one way, and counts no time in any minimum but the start. A hop's end may fall further. A single hop may be undone, so these aren't the activation energies of diffusion. Climbing-image nudged elastic bands (NEBs) ran towards the likeliest neighbouring minima. A saddle was sought at each hump, and any that converged was relaxed down both sides, until saddles, or NEBs with no hump, joined the two ends, or a few rounds had run. The lowest hops found are given, with each sort of end in turn. Rates are from harmonic transition-state theory with quantum modes and no thermal expansion, times Skodje and Truhlar's tunnelling factor for a parabolic barrier. A prefactor is one saddle's rate divided by exp(−barrier/kT), so it includes the zero-point energy, which the barrier leaves out. Every method's rate has r²SCAN's prefactor, in which any other mode within 15 cm⁻¹ of zero counts as 15. The modes are the whole cell's, at the lower cutoff. Structures and charges are r²SCAN's. A metal counts as bonded to O and to H within 2.65 and 2.45 Å for In, 2.35 and 2.2 Å for Ga and 2.65 and 2.45 Å for Mg. A bond to O is broken or made if it passes that by 0.15 Å on both sides. Coordinates are in Å from the O, the vacant site, the H or the middle of two H.", "film's_making": "The film is modelled by 6 cubic and periodic cells of 154 atoms, with no surface and no hydrogen of their own. They're fully oxidised (In at +3, Ga at +3, Mg at +2), so no cation dopes them, and they have no carriers. A learned potential cooled each from a melt, at 30 K/ps from 1,900 to 700 K, at no pressure. Its cations began mixed at random, and cells so small can't show whether they would separate. r²SCAN relaxed the cells to zero pressure, though a cube keeps a shear stress, mostly of 1 to 2 GPa, and aged them: it put a vacancy (neutral, and +2) or a proton at each O, or a hydride beside each metal atom, relaxed, undid that and relaxed again, and kept forms that were over 0.04 eV lower with no O–O or metal–metal bond. A wider search can still find lower ones. A sputtered or ALD film isn't made so, and its structure may differ.", "known_errors": "A random sample of defects was repeated, across some tens of amorphous oxides of In or Sn with various other cations. At the same structures, 55 r²SCAN barriers differed in VASP by 0.04 eV (root mean square; 5% of their mean). Against the RPA at the same structures, 227 barriers differed by 14% of their mean in r²SCAN, 8% in HSE06, 7% in DD-PBE0 and 18% in HISS (root mean squares). On average r²SCAN's were 7% lower, and HISS's 7% higher. The following tests are of the same methods in amorphous In–Ga–Zn oxides, and not in this film. At 34 sites r²SCAN's search was repeated with twice the effort and another seed. Of their 50 lowest barriers, 37 stayed within 0.05 eV. The rest moved by a median of 24%, and three several-fold, mostly as the defect began in another form. At the full cutoff and with opposite finite differences, 12 hops' r²SCAN prefactors moved by 0.08 of a decade (root mean square; 20%), but the harmonic approximation itself wasn't tested. Converged again in cells eight times as large, in r²SCAN at the lower cutoff, 61 barriers moved by 0.10 eV (root mean square; 12% of their mean), and most where the defect rearranges the film widely. Nine more had saddles whose filled level lay over r²SCAN's conduction edge or within 0.3 eV of it, and at least four of those ionised. Even with their electrons kept at the defect, the nine fell by 25% on average (17% in HSE06 at those structures), and two by over 75%. ", "lab_check": "Nothing that this method gives for defects in this film has been checked against measurements. Against six measured amorphous oxides with Sn or Mg, HSE06's gaps were on average 31% too narrow, and HISS's and DD-PBE0's 12 and 15% off (root mean squares). What follows is of the same method in oxides of In, Ga and Zn alone. We found no measured barrier or rate that is known to be this defect's, so these values are unchecked. Models of films' anneals and transistors' drift that were built on like calculations have missed their tests against measurements.", "cell": {"atoms": "In22 Ga22 Mg22 O88", "side_Å": 12.46, "film's_density_g/cm³": 5.2}, "site": "cell 4, site 106 (InGa2Mg), an O that was chosen at random, apart from its cell's others", "charges": [{"charge": "+2", "start": {"vacant_O_site_in_the_perfect_film": {"its_metals_(and_how_many_O_each_has)": "Ga at 1.84 Å (4 O), Ga at 1.95 Å (4 O), In at 2.17 Å (5 O), Mg at 2.25 Å (5 O)", "Bader_charge_e": -1.36, "electron's_potential_energy_over_the_mean_at_O_eV": -1.02}}, "search": "12 relaxations at neighbouring places, 41 NEBs and 40 saddles", "hops": [{"hop": "the vacancy moves", "saddles_on_the_way": 3, "film's_change": {"furthest_move": "O by 2.30 Å", "move_over_0.5_Å": "10 O, 2 In, 3 Mg and 2 Ga", "bonds_broken": "5 In–O, 2 Ga–O and 5 Mg–O", "bonds_made": "8 In–O, 3 Ga–O and 5 Mg–O"}, "saddle": {"its_unstable_mode_moves_most": "O", "moving_O's_metals": "Ga at 1.83 Å (4 O), Mg at 1.95 Å (4 O), In at 2.04 Å (4 O)", "atoms_within_3.5_Å_of_the_moving_O_xyz": "O 0.00 0.00 0.00; Ga 0.29 -1.73 0.54; Mg 0.09 1.36 1.40; In -1.32 0.34 -1.53; O 0.82 -1.22 2.20; O -1.05 2.58 0.32; O 1.70 -2.29 -0.69; O -2.95 0.60 -0.18; Ga 2.89 -0.90 -0.88; O -1.53 -1.59 -2.27; O -0.67 -3.18 0.12; O 3.30 -0.18 0.77; O 2.30 -0.25 -2.49; O 1.67 2.35 1.92; Mg -3.01 -0.20 1.71", "imaginary_wavenumber_cm⁻¹": 72}, "end": {"metals_about_the_emptied_site": "InGaMg"}, "end_over_the_start_eV": {"r²SCAN": 0.48, "HSE06": 0.6, "DD-PBE0": 0.61, "HISS": 0.68, "HSE06, relaxed": 0.58}, "barrier_eV": {"r²SCAN": 0.66, "HSE06": 0.74, "DD-PBE0": 0.73, "HISS": 0.77, "HSE06, relaxed": 0.73}, "barrier's_range_across_methods": {"eV": 0.11, "percent_of_their_mean": 15}, "zero-point_change_eV": -0.01, "rates": {"100 °C": {"prefactor_THz": 5.2, "log10_of_the_rate_per_second": {"r²SCAN": 3.8, "HSE06": 2.7, "DD-PBE0": 2.8, "HISS": 2.3, "HSE06, relaxed": 2.9}, "range_in_decades": 1.5}, "250 °C": {"prefactor_THz": 5.3, "log10_of_the_rate_per_second": {"r²SCAN": 6.4, "HSE06": 5.6, "DD-PBE0": 5.7, "HISS": 5.3, "HSE06, relaxed": 5.7}, "range_in_decades": 1.1}, "400 °C": {"prefactor_THz": 5.4, "log10_of_the_rate_per_second": {"r²SCAN": 7.8, "HSE06": 7.2, "DD-PBE0": 7.2, "HISS": 7.0, "HSE06, relaxed": 7.3}, "range_in_decades": 0.8}}}, {"hop": "the vacancy moves", "saddles_on_the_way": 2, "at_the_highest": "a rearrangement on the way", "film's_change": {"furthest_move": "O by 1.99 Å", "move_over_0.5_Å": "9 O, 2 Ga, 4 Mg and 3 In", "bonds_broken": "3 In–O, 3 Ga–O and 3 Mg–O", "bonds_made": "3 In–O, 4 Ga–O and 3 Mg–O"}, "saddle": {"its_unstable_mode_moves_most": "Ga", "moving_O's_metals": "Mg at 1.95 Å (4 O), Ga at 2.08 Å (5 O), In at 2.08 Å (5 O)", "atoms_within_3.5_Å_of_the_moving_O_xyz": "O 0.00 0.00 0.00; Mg 0.02 0.46 1.90; Ga -0.24 1.94 -0.71; In -1.75 -0.65 -0.92; O -0.03 2.40 1.13; O -1.38 1.16 -1.99; O 1.55 2.12 -1.14; Ga 2.36 -1.63 -0.07; O -0.80 -1.27 2.47; O 2.26 -1.22 -1.82; O 1.20 -3.01 0.32; O -3.25 -0.38 0.61; Ga 0.00 -2.82 1.79; In 2.20 2.40 0.86; O 2.93 -0.97 1.50; O 1.61 1.23 2.80; In 2.27 0.77 -2.50; O -1.67 -2.69 -1.41", "imaginary_wavenumber_cm⁻¹": 56}, "end": {"metals_about_the_emptied_site": "InGa2Mg"}, "end_over_the_start_eV": {"r²SCAN": -0.53, "HSE06": -0.49, "DD-PBE0": -0.46, "HISS": -0.43, "HSE06, relaxed": -0.49}, "barrier_eV": {"r²SCAN": 0.97, "HSE06": 1.0, "DD-PBE0": 1.04, "HISS": 1.13, "HSE06, relaxed": 0.98}, "barrier's_range_across_methods": {"eV": 0.16, "percent_of_their_mean": 16}, "zero-point_change_eV": -0.04, "rates": {"100 °C": {"prefactor_THz": 65.0, "log10_of_the_rate_per_second": {"r²SCAN": 0.8, "HSE06": 0.4, "DD-PBE0": -0.3, "HISS": -1.4, "HSE06, relaxed": 0.5}, "range_in_decades": 2.2}, "250 °C": {"prefactor_THz": 59.0, "log10_of_the_rate_per_second": {"r²SCAN": 4.5, "HSE06": 4.2, "DD-PBE0": 3.7, "HISS": 2.9, "HSE06, relaxed": 4.3}, "range_in_decades": 1.6}, "400 °C": {"prefactor_THz": 56.0, "log10_of_the_rate_per_second": {"r²SCAN": 6.5, "HSE06": 6.3, "DD-PBE0": 5.9, "HISS": 5.3, "HSE06, relaxed": 6.4}, "range_in_decades": 1.2}}}, {"hop": "the vacancy moves", "saddles_on_the_way": 4, "at_the_highest": "a rearrangement on the way", "film's_change": {"furthest_move": "O by 2.64 Å", "move_over_0.5_Å": "14 O, 3 In, 4 Mg and 2 Ga", "bonds_broken": "4 In–O, 5 Ga–O and 3 Mg–O", "bonds_made": "4 In–O, 5 Ga–O and 5 Mg–O"}, "saddle": {"its_unstable_mode_moves_most": "O", "moving_O's_metals": "Ga at 1.87 Å (4 O), In at 2.01 Å (4 O)", "atoms_within_3.5_Å_of_the_moving_O_xyz": "O 0.00 0.00 0.00; Ga -0.20 -0.91 1.62; In -1.49 1.25 -0.51; O 1.74 -1.93 -0.44; Ga 2.62 -0.42 0.04; O -0.89 -2.48 1.03; Mg -0.15 -2.73 -0.79; O -1.01 0.46 2.66; O 2.54 0.41 -1.63; O -1.25 2.90 0.97; Mg -0.32 2.24 2.52; O 2.98 0.31 1.69; O 0.86 -1.30 3.09; O -3.21 1.12 0.67; Mg 1.98 -1.29 -2.56", "imaginary_wavenumber_cm⁻¹": 66}, "end": {"metals_about_the_emptied_site": "InGaMg2"}, "end_over_the_start_eV": {"r²SCAN": 0.4, "HSE06": 0.48, "DD-PBE0": 0.5, "HISS": 0.54, "HSE06, relaxed": 0.46}, "barrier_eV": {"r²SCAN": 1.08, "HSE06": 1.13, "DD-PBE0": 1.15, "HISS": 1.22, "HSE06, relaxed": 1.13}, "barrier's_range_across_methods": {"eV": 0.14, "percent_of_their_mean": 12}, "zero-point_change_eV": 0.0, "other_saddles_that_slow_it": [{"over_r²SCAN's_highest_eV": {"r²SCAN": -0.04, "HSE06": -0.01, "DD-PBE0": -0.01, "HISS": 0.0}, "imaginary_wavenumber_cm⁻¹": 85, "zero-point_change_eV": -0.01, "prefactor_THz": {"100 °C": 12.0, "250 °C": 12.0, "400 °C": 12.0}}, {"over_r²SCAN's_highest_eV": {"r²SCAN": -0.04, "HSE06": 0.0, "DD-PBE0": 0.01, "HISS": 0.04}, "imaginary_wavenumber_cm⁻¹": 76, "zero-point_change_eV": -0.03, "prefactor_THz": {"100 °C": 20.0, "250 °C": 19.0, "400 °C": 18.0}}], "rates": {"100 °C": {"prefactor_THz": 3.3, "log10_of_the_rate_per_second": {"r²SCAN": -2.1, "HSE06": -2.9, "DD-PBE0": -3.1, "HISS": -4.2, "HSE06, relaxed": -2.9}, "range_in_decades": 2.1}, "250 °C": {"prefactor_THz": 3.4, "log10_of_the_rate_per_second": {"r²SCAN": 2.1, "HSE06": 1.5, "DD-PBE0": 1.3, "HISS": 0.5, "HSE06, relaxed": 1.5}, "range_in_decades": 1.5}, "400 °C": {"prefactor_THz": 3.5, "log10_of_the_rate_per_second": {"r²SCAN": 4.4, "HSE06": 3.9, "DD-PBE0": 3.8, "HISS": 3.2, "HSE06, relaxed": 3.9}, "range_in_decades": 1.2}}, "notes": ["Its rates count the other saddles given too, while the barrier and the prefactor beside them are those of r²SCAN's highest alone. A height over it is from single points at both saddles, as the search left them, with spin tested only at a narrow gap. Relaxed HSE06 takes HSE06's."]}]}, {"charge": "0", "start": {"vacant_O_site_in_the_perfect_film": {"its_metals_(and_how_many_O_each_has)": "Ga at 1.84 Å (4 O), Ga at 1.95 Å (4 O), In at 2.17 Å (5 O), Mg at 2.25 Å (5 O)", "Bader_charge_e": -1.36, "electron's_potential_energy_over_the_mean_at_O_eV": -1.02}, "trapped_electrons": {"of_the_highest_filled_level": "Ga with 3 O has 18% (and gains 0.74 e), Ga with 3 O has 9% (and gains 0.37 e), In with 4 O has 7% (and gains 0.23 e)", "closest_of_those_metals": "Ga–Ga at 2.58 Å, against 2.97 in the perfect film"}}, "search": "13 relaxations at neighbouring places, 24 NEBs and 22 saddles", "ionising": "It can give electrons to the conduction band. In r²SCAN the lowest such way found has its top 0.88 eV over the start. That is only an upper bound, and has no rate, since the band lies well over its true edge at this k-point. That way is lower than any hop that was found at this charge, so in r²SCAN it would probably ionise first.", "hops": [{"hop": "the vacancy moves", "saddles_on_the_way": 1, "film's_change": {"furthest_move": "O by 3.05 Å", "move_over_0.5_Å": "1 O", "bonds_broken": "1 In–O and 1 Mg–O", "bonds_made": "1 In–O, 1 Ga–O and 1 Mg–O"}, "saddle": {"its_unstable_mode_moves_most": "O", "moving_O's_metals": "Ga at 1.85 Å (4 O), Ga at 1.87 Å (3 O), Mg at 2.27 Å (5 O), Mg at 2.49 Å (5 O)", "atoms_within_3.5_Å_of_the_moving_O_xyz": "O 0.00 0.00 0.00; Ga 0.96 -0.07 -1.58; Ga -1.65 -0.77 -0.43; Mg -1.21 1.84 0.55; O 2.34 0.24 -0.32; Mg 1.85 -0.93 1.39; O -2.28 0.26 1.02; Mg 2.11 1.84 0.90; O 0.63 -1.76 -2.37; O 0.41 2.89 0.91; O -1.79 -2.52 -0.81; O 2.09 0.67 2.52; O 2.26 -2.53 0.38; In -2.43 0.87 -2.33", "imaginary_wavenumber_cm⁻¹": 96}, "end": {"trapped_electrons": {"of_the_highest_filled_level": "Ga with 3 O has 30% (and gains 0.94 e), In with 4 O has 9% (and gains 0.29 e)", "closest_of_those_metals": "Ga–In at 2.90 Å, against 3.43 in the perfect film"}, "metals_about_the_emptied_site": "InGaMg"}, "end_over_the_start_eV": {"r²SCAN": -0.22, "HSE06": -0.3, "DD-PBE0": -0.31, "HISS": -0.32, "HSE06, relaxed": -0.29}, "barrier_eV": {"r²SCAN": 1.67, "HSE06": 1.6, "DD-PBE0": 1.62, "HISS": 1.72, "HSE06, relaxed": 1.6}, "barrier's_range_across_methods": {"eV": 0.12, "percent_of_their_mean": 7}, "zero-point_change_eV": -0.01, "rates": {"100 °C": {"prefactor_THz": 12.0, "log10_of_the_rate_per_second": {"r²SCAN": -9.5, "HSE06": -8.5, "DD-PBE0": -8.8, "HISS": -10.1, "HSE06, relaxed": -8.5}, "range_in_decades": 1.6}, "250 °C": {"prefactor_THz": 13.0, "log10_of_the_rate_per_second": {"r²SCAN": -3.0, "HSE06": -2.3, "DD-PBE0": -2.5, "HISS": -3.4, "HSE06, relaxed": -2.3}, "range_in_decades": 1.1}, "400 °C": {"prefactor_THz": 13.0, "log10_of_the_rate_per_second": {"r²SCAN": 0.6, "HSE06": 1.1, "DD-PBE0": 0.9, "HISS": 0.3, "HSE06, relaxed": 1.1}, "range_in_decades": 0.9}}}], "notes": ["The search went on past any minimum in which its electrons stayed on the same two metals, or in the same lone pair of a Sn, Sb or Ge, and counted that as its own site."]}], "note_on_the_runs": "A run of rough relaxations has up to four, with the time of all and the steps of the longest.", "run_times": ["rough r²SCAN relaxations of a search, in our DFT code, 7 runs (153 atoms): 154 to 889 s each on 4 vCPUs (AMD EPYC, Intel Xeon).", "rough r²SCAN bands, with their saddles and descents, in our DFT code, 65 runs (153 atoms): 204 to 8,366 s each on 4 vCPUs (AMD EPYC, Intel Xeon).", "r²SCAN saddle search and single point, in our DFT code, 5 runs (153 atoms): 177 to 1,125 s each on 8 vCPUs (AMD EPYC, Intel Xeon).", "single points in HSE06, DD-PBE0, HISS, with the search for lower states, in our DFT code, 8 runs (153 atoms): 35 to 55 s each on one H100.", "HSE06 saddle search and single point, in our DFT code, 4 runs (153 atoms): 28 to 30 s each on one H100.", "r²SCAN relaxation and single point, in our DFT code, 4 runs (153 atoms): 213 to 907 s each on 8 vCPUs (Intel Xeon).", "HSE06 relaxation and single point, in our DFT code, 4 runs (153 atoms): 21 to 26 s each on one H100.", "the whole cell's rough r²SCAN force constants, by finite differences, in our DFT code, 9 runs (153 atoms): 142 to 174 s each on one H100.", "single points in r²SCAN, HSE06, DD-PBE0, HISS, with the search for lower states, in our DFT code, 5 runs (153 atoms): 37 to 70 s each on one H100."]}